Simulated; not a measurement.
{"formula": "ZrW2O8", "space_group": "C2/m", "property": "orbital make-up of the electronic states", "method": {"name": "r²SCAN+rVV10, with Löwdin's projections of the states", "program": "our DFT code", "known_error": "In our tests on 61 crystals, our DFT code and VASP agreed within 0.05 eV on a centre and 1 point on a share nine times in ten, but another choice of orbitals often changes a share by 10 to 60% of itself, and typically moves a centre by 0.1 eV, or by 0.3 for an early metal's d and 0.7 for a metal's p."}, "notes": ["Our DFT code projects the states on free atoms' orbitals, made orthogonal by Löwdin's method, and our own script averages over energy, so counts and shares are approximate.", "A shell's centre is the mean energy of the middle 80% of its filled states, over all its element's atoms, and its marks are the means around their 10% and 90% points. Its count includes its share of the bonds, so a formally empty shell has one too.", "What a shell has below the lowest energy that is counted, as in the 2s bands of N, O and F, is left out, so its count can be short.", "Energies are from the valence-band top, and states are counted down to −12 eV. A shell may have gaps between its marks, so its centre is a mean and needn't be a level. Weight in a distant band can pull a mark far out, and the centre too.", "The shares of the highest filled and the lowest empty state are means over any states that are degenerate with them. Those within 0.3 eV can differ, since a flatter band nearby can outweigh that state.", "The rest of the states lies in shells that aren't named, such as most elements' outer s, or in no orbital, as between the atoms. Most metals' empty p shells aren't projected on, so their neighbours' counts and shares take in part of that weight.", "These states are calculated without spin–orbit coupling, which would split W 5d.", "The remaining notes are on the crystal's structure and ground state.", "In a wide-gap oxide of Ti, V, Nb, Ta, Mo or W, the gap in r²SCAN+rVV10 is typically 0 to 15% below the measured edge of absorption, by our tests."], "caution": "The crystal's structure or ground state is in some doubt; see the notes after the results.", "structure": {"cell": {"a": 9.523, "b": 6.073, "c": 5.46, "beta": 95.55}, "sites": [["Zr", "2a", 0, 0, 0], ["W", "4i", 0.3552, 0, 0.3163], ["O", "4i", 0.1661, 0, 0.2845], ["O", "4i", 0.3981, 0, 0.6372], ["O", "8j", 0.1081, 0.2425, 0.8289]], "relaxed_in": "r²SCAN+rVV10", "starting_structure": "a guess, made by putting other elements into another crystal's structure, and relaxing or resizing it with learned potentials"}, "values": {"filled_shells": {"Zr 4d": {"electrons_per_atom": 1.6, "centre_eV": -3.28, "lower_mark_eV": -4.9, "upper_mark_eV": -1.2}, "W 5d": {"electrons_per_atom": 3.1, "centre_eV": -3.79, "lower_mark_eV": -4.8, "upper_mark_eV": -2.2}, "O 2p": {"electrons_per_atom": 4.8, "centre_eV": -2.14, "lower_mark_eV": -4.4, "upper_mark_eV": -0.4}}, "shares_within_0.3_eV_of_the_valence_band_top_percent": {"O 2p": 97, "W 5d": 1, "the rest": 2}, "shares_within_0.3_eV_of_the_conduction_band_bottom_percent": {"W 5d": 47, "Zr 4d": 36, "O 2p": 15, "the rest": 2}, "shares_of_the_highest_filled_state_percent": {"O 2p": 99, "the rest": 1}, "shares_of_the_lowest_empty_state_percent": {"W 5d": 45, "Zr 4d": 42, "O 2p": 12, "the rest": 1}}, "ground_state": {"method": "r²SCAN+rVV10", "program": "our DFT code", "energy_above_hull_meV_per_atom": 63, "magnetic_order": "none"}, "notes_on_the_results": {"notes": ["The remaining notes are on the crystal's structure and ground state.", "The crystal's relaxation moved far from the starting structure.", "The crystal's strongest bonds, judged by their lengths, formed layers before its relaxation, and now form a three-dimensional network."]}, "run_times": {"this_property": ["Our DFT code, r²SCAN+rVV10 single point with density of states (11 atoms, 5×5×5 k-mesh, 1,210-point k-mesh for the density of states): 24 s on 16 vCPUs (AMD EPYC)."]}}